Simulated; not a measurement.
{"material": "P-3m1 Ti₂O(01-11) on Pmc2₁ AlInN₂(100) [wurtzite (11-20)]", "family": "metals on semiconductors and insulators", "design": {"substrate": "AlInN2", "film": "Ti2O", "fit": 1}, "method": "One abrupt interface between two stoichiometric slabs in vacuum, at 0 K, with the film strained to the substrate. Indices are on the axes of each space group's standard setting. Each crystal was relaxed beforehand in r²SCAN+rVV10 in VASP. The learned potential PET-MAD ranked its faces and endings, and with D3 chose the arrangement, and but for magnetic metals and some other magnets set the film's thinning and inner displacements and each slab's far face, which DFT holds as they are. r²SCAN+rVV10 in our DFT code (PAW, 480 eV, dipole correction) relaxed up to 6 Å on each side of the interface, and the same atoms of each slab alone, for up to three pairs of endings. The values are those of the pair with the highest work of separation less the cost of its two cuts, which is the potential's less what the bare slabs gain in DFT. Band edges are those of the unstrained bulk crystals in HSE06, plus any spin–orbit shift from r²SCAN in VASP, lined up by the atoms' potentials in each slab's middle, and followed to the interface along any field there.", "check_against_measurements": {"summary": "The barriers were compared with published measurements on 249 pairs, whatever face was measured and with a pair's two barriers related by its measured gap, and were 0.45 eV off for electrons and 0.53 for holes (root mean square), with the largest misses on wide gaps. Their differences between two substrates under one metal beat predicting none, though for electrons only narrowly without the gaps of over 5 eV, but those between two metals on one substrate didn't: they were 0.44 eV off against 0.38, though 70% of those measured at 0.2 eV or more had the right sign. The works were compared with those of 62 pairs, mostly from liquid drops on ceramics or glass and then raised by 28% (the median by which the solid metals' calculated surface energies exceed their liquids' measured surface tensions), and were 0.76 J/m² too high on average, most of all on nitrides, SiC and diamond, and their differences were worse than predicting none (1.04 against 0.54 J/m²). The dipole is unchecked. Where two metals' barriers were calculated to differ by 0.65 eV or more, the measured difference was typically a third of that, so a ranking of metals is the calculation's, and may not hold in real contacts. The 25 electron barriers that were calculated at 0.6 eV or less, with 1.5 eV or more for holes, were 0.5 eV too low on average. About a fifth of the library was added after this comparison: most of its magnets, ordered alloys and semimetals, every crystal of over 24 atoms, and those with Pr, Nd or a noble gas. Eleven electron barriers with those metals, seven of them Cr's, were then 0.77 eV off, or 0.43 without Cr on BN, which was 2.2 eV too low. Three more were stopped unfinished.", "properties": {"electron barrier": {"bar": "missed, with an error in a change of substrate of 0.63 eV, against a bar of 0.40 and 1.31 for predicting no change", "least_change_taken_as_resolved": "0.65 eV"}, "hole barrier": {"bar": "missed, with an error in a change of substrate of 0.80 eV, against a bar of 0.40 and 1.71 for predicting no change", "least_change_taken_as_resolved": "0.8 eV"}}, "failed": {"a barrier's change between two metals on one substrate": "an error of 0.44 eV, against a bar of 0.40 and 0.38 for predicting no change", "work of separation": "an error in a change of 1.04 J/m², against a bar of 0.45 and 0.54 for predicting no change"}}, "known_limit": "Against measurements of liquid metals on crystals with a gap, this method's works of separation did worse than predicting no change. They are those of ideal, clean faces, and can be many times the measured ones, above all on diamond, SiC and nitrides.", "warnings": ["Under this face, AlInN₂'s ordered cell has planes with unlike shares of In and Al, where a random alloy's are alike. So its bare levels and the values belong to this ordering and ending, and needn't be the alloy's.", "AlInN₂ is a small ordered cell, which stands for a crystal whose mixed atoms are usually disordered. Its gap and band edges may differ from a random one's by a few tenths of an eV.", "Nothing tests how far the two crystals would react in time, or whether this interface could be grown. Other faces, endings or oxygen contents can give very different values."], "substrate": {"formula": "AlInN2", "space_group": "Pmc2_1", "lattice_lengths_A": [3.288, 5.762, 5.368], "face": "(100)", "cells_in_the_ending": 1, "outer_planes_before_relaxing": "In₂N₂, Al₂N₂ at 1.6 Å", "on_the_relaxed_bare_face": "each element's outermost atom lies at a depth of 0.0 Å for N, 0.0 Å for In and 1.6 Å for Al", "hse06_gap_eV": 2.51, "r2scan_rvv10_gap_without_spin_orbit_coupling_eV": 1.75, "spin_orbit_coupling_included": true, "bare_ionisation_energy_eV": 5.72, "bare_electron_affinity_eV": 3.2}, "film": {"formula": "Ti2O", "space_group": "P-3m1", "lattice_lengths_A": [2.948, 2.948, 4.814], "face": "(01-11)", "cells_in_the_ending": 1, "outer_planes_before_relaxing": "Ti₂O, Ti₂O at 2.4 Å", "on_the_relaxed_bare_face": "each element's outermost atom lies at a depth of 0.0 Å for O and 0.1 Å for Ti", "note": "The lattice lengths are the unstrained crystal's, and the bare levels the strained film's.", "bare_work_function_eV": 3.61}, "fit": "4 cells of Ti₂O(01-11) on 2 of AlInN₂(100), with [2-1-10] along [010], in 61.9 Å² and 168 atoms; the film is strained by −1.5% and −2.3% in the plane and +1.1% along its normal", "values": {"electron_barrier_eV": 0.37, "hole_barrier_eV": 2.15, "work_of_separation_J_per_m2": 3.02, "shortest_distance_across_A": 1.87, "interface_dipole_eV": 0.04}, "standard_errors": {}, "definitions": {"electron_barrier_eV": "The substrate's conduction edge less the Fermi level.", "hole_barrier_eV": "The Fermi level less the substrate's valence edge.", "work_of_separation_J_per_m2": "The energy to part the interface into two relaxed slabs, with the film still strained.", "shortest_distance_across_A": "The shortest distance between an atom of the substrate and one of the film.", "interface_dipole_eV": "How far joining raises the film's levels against the substrate's, from where a common vacuum level puts them."}, "search": ["the learned potential PET-MAD, with D3's dispersion, relaxed 32 placings of 2 pairs of endings, and has a work of separation of 2.92 J/m² for this one", "AlInN₂ ends, before relaxing and in one cell of its face, in In₂N₂, Al₂N₂ at 1.6 Å", "Ti₂O ends, before relaxing and in one cell of its face, in Ti₂O, Ti₂O at 2.4 Å", "AlInN₂'s indices are on its ordered cell's axes, and its (100) is the (11-20) face of its parent wurtzite"], "other_endings": ["in the same DFT with AlInN₂ ending in Al₂N₂, In₂N₂ at 1.6 Å, which ranks 0.73 J/m² behind: electron barrier −0.01 eV, hole barrier 2.52 eV, dipole −0.66 eV and work of separation 2.28 J/m², with a bare ionisation energy of 6.79 eV for AlInN₂ and Ti–N nearest across (its joined cell's furthest atom, of Ti, moved 0.54 Å; less sure, for charge in r²SCAN's own bands and a negative barrier)"], "bonding": "shortest distance across 1.87 Å (Ti–N, the film's atom first); contacts within 1.17 times their covalent radii and 0.7 Å of both atoms' shortest: Ti–N 6.5 per nm² at 1.87–1.92 Å, Ti–In 6.5 per nm² at 2.73–2.82 Å", "structure": {"cell_A": [[0.0, 5.762, 0.0], [-10.736, 0.0, 0.0], [0.0, 0.0, 46.08]], "symbols": "Al Al N N In In N N Al Al N N In In N N Al Al N N In In N N Al Al N N In In N N Al Al N N In In N N Al Al N N In In N N Al Al N N In In N N Al Al N N In In N N Al Al N N In In N N Al Al N N In In N N Al Al N N In In N N Al Al N N In In N N Ti O Ti Ti O Ti Ti O Ti Ti O Ti Ti O Ti Ti O Ti Ti O Ti Ti O Ti Ti O Ti Ti O Ti Ti O Ti Ti O Ti Ti O Ti Ti O Ti Ti O Ti Ti O Ti Ti O Ti Ti O Ti Ti O Ti Ti O Ti Ti O Ti Ti O Ti Ti O Ti Ti O Ti", "substrate_atoms": 96, "positions_from_the_learned_potential_A": [[-2.61, 3.59, 7.23], [-5.29, 2.18, 7.23], [-0.86, 3.67, 6.92], [-3.54, 2.1, 6.92], [-5.39, 4.79, 8.5], [-2.71, 0.98, 8.5], [-3.22, 4.67, 8.63], [-0.54, 1.09, 8.63], [-2.67, 3.79, 10.26], [-5.35, 1.97, 10.26], [-0.78, 3.68, 10.21], [-3.47, 2.08, 10.21], [-5.36, 4.75, 11.87], [-2.68, 1.01, 11.87], [-3.18, 4.67, 11.87], [-0.5, 1.09, 11.87], [-2.67, 3.81, 13.52], [-5.36, 1.96, 13.52], [-0.8, 3.65, 13.52], [-3.48, 2.11, 13.52], [-5.36, 4.75, 15.16], [-2.68, 1.01, 15.16], [-3.18, 4.67, 15.16], [-0.5, 1.09, 15.16], [-2.67, 3.81, 16.81], [-5.36, 1.96, 16.81], [-0.8, 3.65, 16.81], [-3.48, 2.11, 16.81], [-5.36, 4.75, 18.45], [-2.68, 1.01, 18.45], [-3.18, 4.67, 18.45], [-0.5, 1.09, 18.45], [-2.67, 3.81, 20.09], [-5.36, 1.96, 20.09], [-0.8, 3.65, 20.09], [-3.48, 2.11, 20.09], [-5.37, 4.73, 21.75], [-2.7, 1.01, 21.73], [-3.19, 4.68, 21.74], [-0.53, 1.1, 21.72], [-2.67, 3.84, 23.36], [-5.41, 1.89, 23.34], [-0.79, 3.7, 23.39], [-3.53, 2.15, 23.35], [-5.39, 4.42, 25.16], [-2.95, 1.18, 25.1], [-3.1, 4.69, 25.02], [-0.58, 1.16, 24.95], [-7.98, 3.59, 7.23], [-10.66, 2.18, 7.23], [-6.23, 3.67, 6.92], [-8.91, 2.1, 6.92], [-0.03, 4.79, 8.5], [-8.08, 0.98, 8.5], [-8.59, 4.67, 8.63], [-5.9, 1.09, 8.63], [-8.04, 3.79, 10.26], [-10.72, 1.97, 10.26], [-6.15, 3.68, 10.21], [-8.83, 2.08, 10.21], [-10.73, 4.75, 11.87], [-8.05, 1.01, 11.87], [-8.55, 4.67, 11.87], [-5.87, 1.09, 11.87], [-8.04, 3.81, 13.52], [-10.73, 1.96, 13.52], [-6.16, 3.65, 13.52], [-8.85, 2.11, 13.52], [-10.73, 4.75, 15.16], [-8.05, 1.01, 15.16], [-8.55, 4.67, 15.16], [-5.87, 1.09, 15.16], [-8.04, 3.81, 16.81], [-10.73, 1.96, 16.81], [-6.16, 3.65, 16.81], [-8.85, 2.11, 16.81], [-10.73, 4.75, 18.45], [-8.05, 1.01, 18.45], [-8.55, 4.67, 18.45], [-5.87, 1.09, 18.45], [-8.04, 3.81, 20.09], [-10.73, 1.96, 20.09], [-6.16, 3.65, 20.09], [-8.85, 2.11, 20.09], [-0.0, 4.77, 21.73], [-8.05, 0.98, 21.7], [-8.56, 4.65, 21.74], [-5.88, 1.06, 21.71], [-8.06, 3.76, 23.35], [-0.03, 1.98, 23.32], [-6.18, 3.6, 23.4], [-8.88, 2.07, 23.32], [-0.12, 4.66, 25.18], [-8.3, 1.05, 25.06], [-8.57, 4.55, 25.01], [-5.94, 0.96, 24.96], [-10.5, 2.11, 39.07], [-1.18, 0.66, 39.16], [-8.05, 0.66, 38.83], [-0.98, 0.66, 36.91], [-7.86, 0.66, 36.74], [-9.34, 2.09, 36.61], [-7.51, 0.66, 34.63], [-9.02, 2.1, 34.49], [-10.54, 0.64, 34.36], [-8.69, 2.11, 32.36], [-10.2, 0.66, 32.24], [-0.99, 2.1, 32.13], [-9.89, 0.68, 30.13], [-0.66, 2.09, 30.1], [-7.48, 2.14, 29.81], [-0.43, 1.8, 26.74], [-1.79, 3.4, 27.74], [-8.67, 0.8, 27.76], [-5.13, 0.67, 39.07], [-6.55, 4.98, 39.16], [-2.68, 4.98, 38.83], [-6.35, 4.98, 36.91], [-2.49, 4.98, 36.74], [-3.98, 0.65, 36.61], [-2.14, 4.98, 34.63], [-3.66, 0.66, 34.49], [-5.17, 4.96, 34.36], [-3.32, 0.67, 32.36], [-4.83, 4.99, 32.19], [-6.36, 0.67, 32.11], [-4.48, 5.05, 30.01], [-6.03, 0.68, 30.07], [-2.12, 0.64, 29.81], [-5.81, 0.91, 26.85], [-7.17, 2.24, 27.71], [-3.18, 4.84, 26.96], [-10.5, 4.99, 39.07], [-1.18, 3.54, 39.16], [-8.05, 3.54, 38.83], [-0.98, 3.54, 36.91], [-7.86, 3.54, 36.74], [-9.34, 4.98, 36.61], [-7.51, 3.54, 34.63], [-9.02, 4.98, 34.49], [-10.54, 3.52, 34.36], [-8.69, 4.99, 32.36], [-10.2, 3.55, 32.21], [-0.98, 4.97, 32.09], [-9.86, 3.48, 30.04], [-0.63, 4.94, 30.0], [-7.53, 5.03, 29.79], [-0.32, 4.86, 27.95], [-1.74, 0.58, 27.75], [-8.55, 3.79, 26.8], [-5.13, 3.55, 39.07], [-6.55, 2.1, 39.16], [-2.68, 2.1, 38.83], [-6.35, 2.1, 36.91], [-2.49, 2.1, 36.74], [-3.98, 3.54, 36.61], [-2.14, 2.1, 34.63], [-3.66, 3.54, 34.49], [-5.17, 2.08, 34.36], [-3.32, 3.55, 32.36], [-4.84, 2.11, 32.23], [-6.35, 3.56, 32.08], [-4.53, 2.1, 30.11], [-5.99, 3.61, 29.94], [-2.15, 3.5, 29.81], [-5.7, 3.63, 27.87], [-7.2, 5.15, 27.71], [-3.27, 2.03, 27.72]], "relaxed_positions_A": [[-2.61, 3.59, 7.23], [-5.29, 2.18, 7.23], [-0.86, 3.67, 6.92], [-3.54, 2.1, 6.92], [-5.39, 4.79, 8.5], [-2.71, 0.98, 8.5], [-3.22, 4.67, 8.63], [-0.54, 1.09, 8.63], [-2.67, 3.79, 10.26], [-5.35, 1.97, 10.26], [-0.78, 3.68, 10.21], [-3.47, 2.08, 10.21], [-5.36, 4.75, 11.87], [-2.68, 1.01, 11.87], [-3.18, 4.67, 11.87], [-0.5, 1.09, 11.87], [-2.67, 3.81, 13.52], [-5.36, 1.96, 13.52], [-0.8, 3.65, 13.52], [-3.48, 2.11, 13.52], [-5.36, 4.75, 15.16], [-2.68, 1.01, 15.16], [-3.18, 4.67, 15.16], [-0.5, 1.09, 15.16], [-2.67, 3.81, 16.81], [-5.36, 1.96, 16.81], [-0.8, 3.65, 16.81], [-3.48, 2.11, 16.81], [-5.36, 4.75, 18.45], [-2.68, 1.01, 18.45], [-3.18, 4.67, 18.45], [-0.5, 1.09, 18.45], [-2.67, 3.81, 20.09], [-5.36, 1.96, 20.09], [-0.8, 3.65, 20.09], [-3.48, 2.11, 20.09], [-5.37, 4.71, 21.77], [-2.7, 1.02, 21.75], [-3.19, 4.68, 21.73], [-0.53, 1.1, 21.72], [-2.67, 3.84, 23.37], [-5.41, 1.87, 23.33], [-0.79, 3.71, 23.41], [-3.54, 2.16, 23.35], [-5.4, 4.34, 25.21], [-3.0, 1.22, 25.14], [-3.12, 4.71, 25.01], [-0.6, 1.17, 24.95], [-7.98, 3.59, 7.23], [-10.66, 2.18, 7.23], [-6.23, 3.67, 6.92], [-8.91, 2.1, 6.92], [-0.03, 4.79, 8.5], [-8.08, 0.98, 8.5], [-8.59, 4.67, 8.63], [-5.9, 1.09, 8.63], [-8.04, 3.79, 10.26], [-10.72, 1.97, 10.26], [-6.15, 3.68, 10.21], [-8.83, 2.08, 10.21], [-10.73, 4.75, 11.87], [-8.05, 1.01, 11.87], [-8.55, 4.67, 11.87], [-5.87, 1.09, 11.87], [-8.04, 3.81, 13.52], [-10.73, 1.96, 13.52], [-6.16, 3.65, 13.52], [-8.85, 2.11, 13.52], [-10.73, 4.75, 15.16], [-8.05, 1.01, 15.16], [-8.55, 4.67, 15.16], [-5.87, 1.09, 15.16], [-8.04, 3.81, 16.81], [-10.73, 1.96, 16.81], [-6.16, 3.65, 16.81], [-8.85, 2.11, 16.81], [-10.73, 4.75, 18.45], [-8.05, 1.01, 18.45], [-8.55, 4.67, 18.45], [-5.87, 1.09, 18.45], [-8.04, 3.81, 20.09], [-10.73, 1.96, 20.09], [-6.16, 3.65, 20.09], [-8.85, 2.11, 20.09], [-0.01, 4.77, 21.75], [-8.05, 0.98, 21.72], [-8.56, 4.65, 21.73], [-5.88, 1.05, 21.7], [-8.06, 3.75, 23.35], [-0.03, 1.99, 23.33], [-6.18, 3.58, 23.4], [-8.89, 2.06, 23.33], [-0.11, 4.69, 25.21], [-8.3, 1.07, 25.1], [-8.56, 4.55, 24.99], [-5.92, 0.92, 24.93], [-10.47, 2.13, 39.11], [-1.16, 0.69, 39.2], [-8.02, 0.69, 38.86], [-0.95, 0.69, 36.94], [-7.83, 0.69, 36.78], [-9.32, 2.12, 36.64], [-7.48, 0.68, 34.67], [-9.0, 2.13, 34.53], [-10.51, 0.67, 34.39], [-8.66, 2.14, 32.39], [-10.18, 0.68, 32.27], [-0.98, 2.12, 32.14], [-9.89, 0.73, 30.17], [-0.65, 2.12, 30.12], [-7.49, 2.18, 29.83], [-0.54, 1.82, 26.71], [-1.81, 3.39, 27.75], [-8.74, 0.9, 27.79], [-5.1, 0.69, 39.11], [-6.53, 5.01, 39.2], [-2.66, 5.01, 38.86], [-6.32, 5.01, 36.94], [-2.46, 5.01, 36.78], [-3.95, 0.68, 36.64], [-2.11, 5.01, 34.67], [-3.63, 0.69, 34.53], [-5.15, 4.99, 34.39], [-3.29, 0.7, 32.39], [-4.81, 5.01, 32.23], [-6.34, 0.69, 32.13], [-4.46, 5.08, 30.04], [-6.02, 0.7, 30.09], [-2.12, 0.65, 29.83], [-5.88, 0.89, 26.8], [-7.18, 2.29, 27.73], [-3.14, 4.81, 26.92], [-10.47, 5.01, 39.11], [-1.16, 3.57, 39.2], [-8.02, 3.57, 38.86], [-0.95, 3.57, 36.94], [-7.83, 3.57, 36.78], [-9.32, 5.0, 36.64], [-7.48, 3.57, 34.67], [-9.0, 5.01, 34.53], [-10.51, 3.55, 34.39], [-8.66, 5.02, 32.39], [-10.18, 3.57, 32.25], [-0.96, 4.99, 32.11], [-9.83, 3.51, 30.08], [-0.62, 4.97, 30.01], [-7.53, 5.08, 29.78], [-0.3, 4.9, 27.97], [-1.78, 0.53, 27.76], [-8.49, 3.85, 26.77], [-5.1, 3.57, 39.11], [-6.53, 2.13, 39.2], [-2.66, 2.13, 38.86], [-6.32, 2.13, 36.94], [-2.46, 2.13, 36.78], [-3.95, 3.56, 36.64], [-2.11, 2.12, 34.67], [-3.63, 3.57, 34.53], [-5.15, 2.11, 34.39], [-3.29, 3.58, 32.39], [-4.82, 2.14, 32.26], [-6.32, 3.59, 32.09], [-4.52, 2.1, 30.14], [-5.99, 3.62, 29.96], [-2.14, 3.52, 29.82], [-5.7, 3.62, 27.92], [-7.24, 5.21, 27.72], [-3.31, 2.0, 27.77]], "largest_force_eV_per_A": 0.073}, "run_times": ["structure search with the learned potential PET-MAD and D3 (168 atoms): 409 s on 16 vCPUs (AMD EPYC).", "r²SCAN+rVV10 potentials and edges of a bulk crystal in our DFT code (8 atoms): 5 s on 16 vCPUs (AMD EPYC).", "HSE06 band edges of a bulk crystal in our DFT code (8 atoms): 9 s on 16 vCPUs (AMD EPYC).", "r²SCAN+rVV10 relaxation of a slab in our DFT code, 5 runs (72 to 168 atoms): 46 to 697 s each on 16 vCPUs (AMD EPYC, Intel Xeon).", "r²SCAN+rVV10 single point of a slab in our DFT code, 2 runs (168 atoms): 248 to 360 s each on 60 vCPUs (AMD EPYC, Intel Xeon).", "r²SCAN+rVV10 single point of a slab in our DFT code, 3 runs (72 to 96 atoms): 64 to 241 s each on 16 vCPUs (AMD EPYC)."]}